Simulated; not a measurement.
{"material": "perovskite CaTiO₃ with 1 Na for Ca and 1 Nb for Ti in 8 formula units, with its cations in a quasi-random order, stress-free", "wanted": "its energy against competing phases", "series": ["perovskite ATiO₃ with 1 Na for A and 1 Nb for Ti in 8 formula units, with its cations in a quasi-random order, stress-free: A changes", "perovskite CaTiO₃ with 1 Na for Ca and 1 M for Ti in 8 formula units, with its cations in a quasi-random order, stress-free: M changes", "perovskite CaTiO₃ with 1 Na for Ca in 8 formula units, made neutral, with its cations in a quasi-random order, stress-free: what makes it neutral changes", "perovskite CaTiO₃ with 1 M for Ca and 1 Nb for Ti in 8 formula units, with its cations in a quasi-random order, stress-free: M changes", "perovskite CaTiO₃ with n times 1 Na for Ca and 1 Nb for Ti, with its cations in a quasi-random order, stress-free: the share changes"], "method": "Plane-wave PAW DFT in VASP 6.6.1 (a patched build, r10), at 0 K and without spin, in a neutral periodic cell, Ca₇NaTi₇NbO₂₄. It has a cutoff of 600 eV, mostly the GW potentials, a correction for Pulay stress, and 8 k-points, moved a quarter of a step off Γ. Its cations' order is the one in that cell whose pair correlations are nearest to a random alloy's. The learned potential PET-MAD searched for distortions from 34 shaken starts, and PBEsol relaxed its lowest 3 minima and went on from the lowest. Each functional relaxed the atoms and the lattice itself, and went on downhill wherever a vibration at Γ was unstable, alone or with a strain, whose stiffness was taken from the learned potential. So only distortions with this cell's period were tried. Each other phase has its own search and relaxations, in a cell and on a k-mesh of its own. HSE06's energies are for the r²SCAN+rVV10 structures, as PBEsol's on a fine k-mesh plus the hybrid's change from it on a coarse one.", "definitions": "A formula unit is that of the undoped host, CaTiO₃, with its share of any added or missing atoms. Energies have no zero-point or thermal part, and no surfaces. A cell's framework is the bonds of the cations on Ti's sites, up to 1.3 times each one's mean length. The cell counts as its phase while it keeps most of the ideal framework's bonds, gains few others, and keeps roughly its shape, so it may be tilted, distorted, or rebuilt around a dopant. Coordinations are Hoppe's effective ones. Other compounds of these elements, which weren't tried, may lie lower.", "known_errors": ["These energies have no check against measurements for such oxides.", "In four cases, finer k-meshes moved these energies by up to 1.5 meV per formula unit (6% of that difference), and HSE06's by up to 4 meV (1% of that one).", "A doped cell is one arrangement, and not an average over them. So the arrangement, and the cell's shape, can decide the sign of a change, and of a trend with the share.", "The learned potential slightly favours polar forms. Of the first 135 cells that were searched again from another seed, two ended lower, by 1 and 4 meV per formula unit. "], "a_formula_unit_could_split_into": {"perovskite CaTiO₃": 0.875, "perovskite NaNbO₃": 0.125}, "its energy over the compounds into which it could split, in meV per formula unit": {"r²SCAN+rVV10": 24.1, "PBEsol": 21.6, "LDA": 22.8, "HSE06": 20.8, "methods_agree_on_the_sign": "yes"}, "each_phase_in_r²SCAN+rVV10": {"perovskite": {"space_group": "P1", "a_b_c_A": [3.83, 3.813, 3.818], "volume_per_formula_unit_A3": 55.76, "mean_bond_A_and_coordination": {"Ca": [2.461, 7.7], "Na": [2.512, 7.3], "Ti": [1.95, 5.9], "Nb": [1.972, 5.9]}, "framework's_bonds": {"ideal": 48, "lost": 0, "new": 0}, "largest_shift_from_an_ideal_site_A": 0.5, "HSE06_gap_eV": 3.97}, "perovskite CaTiO₃": {"space_group": "Pnma", "a_b_c_A": [3.813, 3.813, 3.802], "volume_per_formula_unit_A3": 55.25, "mean_bond_A_and_coordination": {"Ca": [2.462, 7.7], "Ti": [1.953, 6.0]}, "framework's_bonds": {"ideal": 24, "lost": 0, "new": 0}, "largest_shift_from_an_ideal_site_A": 0.44, "HSE06_gap_eV": 3.97}, "perovskite NaNbO₃": {"space_group": "Cc", "a_b_c_A": [3.897, 3.897, 3.894], "volume_per_formula_unit_A3": 59.13, "mean_bond_A_and_coordination": {"Na": [2.442, 6.3], "Nb": [1.959, 5.4]}, "framework's_bonds": {"ideal": 24, "lost": 0, "new": 0}, "largest_shift_from_an_ideal_site_A": 0.4, "HSE06_gap_eV": 4.3}}, "run_times": ["a search with the learned potential PET-MAD, 4 runs (20 to 40 atoms): 82 to 330 s each on 16 vCPUs (AMD EPYC).", "PBEsol relaxation in VASP, 9 runs (40 atoms): 179 to 421 s each on 32 vCPUs (AMD EPYC, Intel Xeon).", "PBEsol forces on displaced atoms in VASP, 13 runs (40 atoms): 1,125 to 1,964 s each on 32 vCPUs (AMD EPYC, Intel Xeon).", "r²SCAN+rVV10 relaxation in VASP, 2 runs (40 atoms): 748 to 1,220 s each on 32 vCPUs (AMD EPYC, Intel Xeon).", "PBEsol permittivity and Born charges by perturbation theory in VASP, 2 runs (40 atoms): 1,268 to 1,709 s each on 32 vCPUs (AMD EPYC).", "r²SCAN+rVV10 forces on displaced atoms in VASP, 10 runs (40 atoms): 771 to 1,393 s each on 32 vCPUs (AMD EPYC, Intel Xeon).", "r²SCAN+rVV10 forces on a crystal that slides across the grid in VASP, 4 runs (20 to 40 atoms): 368 to 1,716 s each on 16 vCPUs (Intel Xeon).", "r²SCAN+rVV10 relaxation under constant forces in VASP, 6 runs (40 atoms): 643 to 1,738 s each on 32 vCPUs (AMD EPYC, Intel Xeon).", "r²SCAN+rVV10 levels on a fine mesh in VASP (40 atoms): 754 s on 32 vCPUs (AMD EPYC).", "PBEsol relaxation under constant forces in VASP, 2 runs (40 atoms): 507 to 739 s each on 32 vCPUs (AMD EPYC, Intel Xeon).", "PBEsol levels on a fine mesh in VASP, 2 runs (40 atoms): 613 to 626 s each on 32 vCPUs (AMD EPYC).", "LDA relaxation in VASP (40 atoms): 608 s on 32 vCPUs (AMD EPYC).", "LDA forces on displaced atoms in VASP, 6 runs (40 atoms): 320 to 1,134 s each on 32 vCPUs (AMD EPYC, Intel Xeon).", "LDA permittivity and Born charges by perturbation theory in VASP (40 atoms): 1,813 s on 32 vCPUs (Intel Xeon).", "LDA relaxation under constant forces in VASP, 2 runs (40 atoms): 418 to 690 s each on 32 vCPUs (AMD EPYC, Intel Xeon).", "LDA levels on a fine mesh in VASP (40 atoms): 530 s on 32 vCPUs (AMD EPYC).", "HSE06 single point in VASP, 3 runs (20 to 40 atoms): 344 to 901 s each on 32 vCPUs (AMD EPYC).", "dielectric-dependent hybrid single point in VASP (40 atoms): 613 s on 32 vCPUs (Intel Xeon).", "PBEsol relaxation in VASP, 6 runs (20 atoms): 103 to 179 s each on 16 vCPUs (AMD EPYC, Intel Xeon).", "PBEsol forces on displaced atoms in VASP, 4 runs (20 atoms): 582 to 839 s each on 16 vCPUs (AMD EPYC).", "r²SCAN+rVV10 relaxation in VASP, 3 runs (20 atoms): 574 to 1,272 s each on 16 vCPUs (AMD EPYC).", "PBEsol permittivity and Born charges by perturbation theory in VASP, 2 runs (20 atoms): 672 to 872 s each on 16 vCPUs (AMD EPYC).", "r²SCAN+rVV10 forces on displaced atoms in VASP, 7 runs (20 atoms): 474 to 1,066 s each on 16 vCPUs (AMD EPYC, Intel Xeon).", "LDA relaxation in VASP, 2 runs (20 atoms): 141 to 279 s each on 16 vCPUs (AMD EPYC).", "LDA forces on displaced atoms in VASP, 3 runs (20 atoms): 151 to 623 s each on 16 vCPUs (AMD EPYC).", "PBEsol levels on a fine mesh in VASP, 2 runs (20 atoms): 107 to 190 s each on 16 vCPUs (AMD EPYC, Intel Xeon)."]}